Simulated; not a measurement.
{"formula": "Cs2B4O5(OH)4·H2O", "space_group": "P-1", "property": "orbital make-up of the electronic states", "method": {"name": "r²SCAN, with Löwdin's projections of the states", "program": "our DFT code", "known_error": "In our tests on 61 crystals, our DFT code and VASP agreed within 0.05 eV on a centre and 1 point on a share nine times in ten, but another choice of orbitals often changes a share by 10 to 60% of itself, and typically moves a centre by 0.1 eV, or by 0.3 for an early metal's d and 0.7 for a metal's p."}, "notes": ["Our DFT code projects the states on free atoms' orbitals, made orthogonal by Löwdin's method, and our own script averages over energy, so counts and shares are approximate.", "A shell's centre is the mean energy of the middle 80% of its filled states, over all its element's atoms, and its marks are the means around their 10% and 90% points. Its count includes its share of the bonds, so a formally empty shell has one too.", "What a shell has below the lowest energy that is counted, as in the 2s bands of N, O and F, is left out, so its count can be short.", "Energies are from the valence-band top, and states are counted down to −12 eV, or −17 for Cs 5p. A shell may have gaps between its marks, so its centre is a mean and needn't be a level. Weight in a distant band can pull a mark far out, and the centre too.", "The shares of the highest filled and the lowest empty state are means over any states that are degenerate with them. Those within 0.3 eV can differ, since a flatter band nearby can outweigh that state.", "The empty d shell of Cs isn't projected on, so the other atoms' shares take in part of that weight.", "These states are calculated without spin–orbit coupling, which would split Cs 5p.", "The remaining notes are on the crystal's structure and ground state.", "The gap in r²SCAN is typically 20 to 30% too narrow, by our tests."], "caution": "Some of these results are doubtful; see the notes after them.", "values": {"filled_shells": {"Cs 5p": {"electrons_per_atom": 6.0, "centre_eV": -5.92, "lower_mark_eV": -6.4, "upper_mark_eV": -4.8}, "H 1s": {"electrons_per_atom": 0.4, "centre_eV": -6.27, "lower_mark_eV": -7.9, "upper_mark_eV": -3.4}, "B 2p": {"electrons_per_atom": 1.1, "centre_eV": -4.75, "lower_mark_eV": -7.2, "upper_mark_eV": -2.3}, "O 2p": {"electrons_per_atom": 5.0, "centre_eV": -2.87, "lower_mark_eV": -7.1, "upper_mark_eV": -0.4}}, "shares_within_0.3_eV_of_the_valence_band_top_percent": {"O 2p": 97, "B 2p": 1, "the rest": 2}, "shares_within_0.3_eV_of_the_conduction_band_bottom_percent": {"H 1s": 10, "O 2p": 3, "B 2p": 1, "the rest": 86}, "shares_of_the_highest_filled_state_percent": {"O 2p": 98, "B 2p": 1, "the rest": 2}, "shares_of_the_lowest_empty_state_percent": {"H 1s": 9, "O 2p": 2, "B 2p": 1, "the rest": 88}}, "structure": {"cell": {"a": 7.347, "b": 8.322, "c": 9.43, "alpha": 68.12, "beta": 86.52, "gamma": 75.7}, "sites": [["Cs", "2i", 0.0905, 0.1136, 0.2152], ["Cs", "2i", 0.2032, 0.5817, 0.1908], ["H", "2i", 0.0943, 0.7411, 0.4831], ["H", "2i", 0.348, 0.6508, 0.8074], ["H", "2i", 0.3654, 0.6323, 0.5205], ["H", "2i", 0.3723, 0.9294, 0.0483], ["H", "2i", 0.4666, 0.1977, 0.3754], ["H", "2i", 0.482, 0.9071, 0.7385], ["B", "2i", 0.166, 0.2384, 0.5781], ["B", "2i", 0.2848, 0.1202, 0.8463], ["B", "2i", 0.3102, 0.42, 0.8141], ["B", "2i", 0.471, 0.2648, 0.6422], ["O", "2i", 0.0243, 0.2785, 0.4705], ["O", "2i", 0.1364, 0.1576, 0.7292], ["O", "2i", 0.2424, 0.2759, 0.8977], ["O", "2i", 0.2738, 0.9582, 0.972], ["O", "2i", 0.2755, 0.5623, 0.8622], ["O", "2i", 0.3302, 0.283, 0.5248], ["O", "2i", 0.346, 0.7386, 0.426], ["O", "2i", 0.4111, 0.4273, 0.6857], ["O", "2i", 0.4708, 0.1067, 0.7771], ["O", "2i", 0.4979, 0.21, 0.2707]], "relaxed_in": "r²SCAN", "starting_structure": "a guess, made by putting other elements into another crystal's structure, and relaxing or resizing it with learned potentials"}, "ground_state": {"method": "r²SCAN", "program": "our DFT code", "energy_above_hull_meV_per_atom": 0, "magnetic_order": "none"}, "notes_on_the_results": {"notes": ["The highest energy at which Cs 5p holds most of the states is −5.53 eV, and the next band begins 0.05 eV above that.", "The rest of the states lies in shells that aren't named, such as most elements' outer s, or in no orbital, as between the atoms. At the conduction-band bottom it is so large that the named shells are a poor description. Most metals' empty p shells aren't projected on, so their neighbours' counts and shares take in part of that weight."]}, "run_times": {"this_property": ["Our DFT code, r²SCAN single point with density of states (44 atoms, 48 k-points, 448-point k-mesh for the density of states): 2.8 min on 16 vCPUs (Intel Xeon)."]}}